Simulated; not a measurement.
{"subject": "Segregation of Ga to the Σ3 (112)[1-10] symmetric tilt boundary of Al (fcc)", "series": ["Guests at the Σ3 (112)[1-10] symmetric tilt boundary of Al (fcc), in which the guest changes", "Ga at the grain boundaries of Al (fcc), in which the boundary changes", "Ga at the Σ3 (112)[1-10] symmetric tilt boundary of fcc metals, in which the host changes"], "method": "Plane-wave PAW r²SCAN, at a cutoff of 360 eV, with no spin–orbit coupling, zero-point energy or entropy. The periodic cell has 128 sites and one guest for every 0.78 nm² of the boundary, 8.9 Å from its images. Its size is fixed, and its second boundary, whose atoms are held, is 13.4 Å away. The learned potential PET-MAD proposed forms at the boundary from 24 starts. r²SCAN relaxed 6 of those forms, mostly the likeliest to be lowest. The perfect crystal, in a cell of 256 sites, was searched likewise. The starts had the guest both on sites and in holes, and an atom that it replaces goes to the perfect crystal. A guest beside a vacancy wasn't tried, and a large one may lie lower there. Relaxations ran to 0.015 eV/Å, looser than the program's default, on 4 k-points with a Gaussian smearing of 0.25 eV. Each energy is a single point on 26 k-points, at a smearing of 0.15 eV, with a search for lower electronic states, extrapolated to no smearing. In those the program solves a few k-points and interpolates to the rest, which isn't its default, and the search's trials take a coarser mesh. The other cells' meshes are about as dense. The other methods are such single points on r²SCAN's lowest structures, scaled to their own volume of Al: PBEsol (300 eV, lengths × 1.0048) and RPBE (300 eV, lengths × 1.0177). Neighbours are an element's atoms up to 1.25 times as far as its nearest. A Bader charge is left out where the program warned that the basins are ill-defined. A segregation energy is a form's energy less that of the guest's lowest form in the perfect crystal, so a negative one means that the boundary binds it. Whether the guest would dissolve or precipitate isn't tested.", "known_errors": "In our tests on 14 cases in metals, twice the area moved the lowest segregation energy by 0.04 eV on average (6% of the mean size, and at most 0.20 eV), and the change in the work of separation by 0.05 eV on average (5% of the mean size, and at most 0.39 eV). Harder searches on other potentials found a form over 0.05 eV lower, in the bulk or at the boundary, in none of 40 random cases, and on the faces in 1 of 40.", "lab_check": "This sort missed its lab check, of segregation energies in metals. Differences between guests' enthalpies in one metal were off by 0.43 eV, or 139% of their measured size. The median of three of our higher-energy boundaries stood for a polycrystal. Ours is the lowest site's energy at 0 K, while a measurement is made hot, and averages over many sites.", "clean_boundary": {"method": "r²SCAN", "crystal": "fcc", "sigma": 3, "disorientation_deg": 60.0, "energy_J_m2": 0.508, "excess_volume_A": 0.34, "work_of_separation_J_m2": 1.65, "roomiest_hole_radius_A": 2.2, "roomiest_hole_radius_in_the_bulk_A": 2.0, "repeat_in_coincidence_cells": 1, "found_by": "A search of 2,424 trials on interatomic potentials, ranked by the learned PET-MAD, varied the grains' slide, the boundary's number of atoms and its repeat, at the crystal's composition. r²SCAN relaxed the lowest candidates, and this is the lowest of those that ended soundly, or the simplest that ties with it."}, "in_the_perfect_crystal": [{"form": "in place of Al", "r²SCAN": {"site_without_the_guest": {"neighbours": "12 Al at a mean 2.82 Å", "Voronoi_volume_A3": 15.9}, "guest_to_neighbours_A": {"Al": [2.83, 2.83, 2.83, 2.83, 2.83, 2.83, 2.83, 2.83, 2.83, 2.83, 2.83, 2.83]}, "guest_Voronoi_volume_A3": 16.1, "largest_move_of_the_host_A": 0.01}}], "at_the_boundary": [{"form": "in place of Al, 0.5 Å from the plane", "such_places_per_nm2": 5.12, "r²SCAN": {"site_without_the_guest": {"neighbours": "11 Al at a mean 2.84 Å", "Voronoi_volume_A3": 17.1}, "guest_to_neighbours_A": {"Al": [2.7, 2.7, 2.78, 2.79, 2.8, 2.8, 2.8, 2.84, 2.84, 3.21, 3.28]}, "guest_Voronoi_volume_A3": 17.4, "largest_move_of_the_host_A": 0.15, "guest_Bader_charge_e": -0.93, "segregation_energy_eV": -0.18}}, {"form": "in place of Al, 0.7 Å from the plane", "such_places_per_nm2": 5.12, "r²SCAN": {"site_without_the_guest": {"neighbours": "11 Al at a mean 2.85 Å", "Voronoi_volume_A3": 17.3}, "guest_to_neighbours_A": {"Al": [2.8, 2.81, 2.83, 2.83, 2.83, 2.83, 2.84, 2.84, 2.86, 2.86, 3.34]}, "guest_Voronoi_volume_A3": 17.6, "largest_move_of_the_host_A": 0.13, "guest_Bader_charge_e": -0.76, "segregation_energy_eV": -0.16}}, {"form": "in place of Al, 2.2 Å from the plane (the roomiest site)", "such_places_per_nm2": 5.12, "r²SCAN": {"site_without_the_guest": {"neighbours": "11 Al at a mean 2.88 Å", "Voronoi_volume_A3": 17.8}, "guest_to_neighbours_A": {"Al": [2.79, 2.79, 2.81, 2.82, 2.83, 2.83, 2.85, 2.89, 2.89, 2.96, 3.2]}, "guest_Voronoi_volume_A3": 18.0, "largest_move_of_the_host_A": 0.09, "guest_Bader_charge_e": -0.72, "segregation_energy_eV": -0.16}}, {"form": "in place of Al, 2.1 Å from the plane", "such_places_per_nm2": 5.12, "r²SCAN": {"site_without_the_guest": {"neighbours": "11 Al at a mean 2.82 Å", "Voronoi_volume_A3": 16.7}, "guest_to_neighbours_A": {"Al": [2.77, 2.81, 2.82, 2.82, 2.83, 2.83, 2.83, 2.84, 2.84, 2.86, 2.86]}, "guest_Voronoi_volume_A3": 16.8, "largest_move_of_the_host_A": 0.09, "guest_Bader_charge_e": -0.87, "segregation_energy_eV": -0.16}}, {"form": "in place of Al, 1.7 Å from the plane (the tightest site)", "such_places_per_nm2": 5.12, "r²SCAN": {"site_without_the_guest": {"neighbours": "11 Al at a mean 2.77 Å", "Voronoi_volume_A3": 15.6}, "guest_to_neighbours_A": {"Al": [2.69, 2.69, 2.76, 2.77, 2.77, 2.79, 2.79, 2.82, 2.82, 2.84, 2.84]}, "guest_Voronoi_volume_A3": 15.8, "largest_move_of_the_host_A": 0.09, "guest_Bader_charge_e": -1.16, "segregation_energy_eV": -0.1}}, {"form": "in place of Al, 1.1 Å from the plane", "such_places_per_nm2": 5.12, "r²SCAN": {"site_without_the_guest": {"neighbours": "11 Al at a mean 2.84 Å", "Voronoi_volume_A3": 17.3}, "guest_to_neighbours_A": {"Al": [2.8, 2.81, 2.81, 2.82, 2.83, 2.84, 2.85, 2.86, 2.9, 2.91, 2.94]}, "guest_Voronoi_volume_A3": 17.4, "largest_move_of_the_host_A": 0.1, "guest_Bader_charge_e": -0.73, "segregation_energy_eV": -0.07}}], "lowest_form": {"segregation_energy_eV": {"r²SCAN": -0.18, "PBEsol": -0.12, "RPBE": -0.13}, "agreement": "The methods agree on the sign. In r²SCAN, PBEsol and RPBE the boundary binds the guest. They span 0.06 eV, or 33% of the largest."}, "cohesion": {"method": "The cell is parted at the weakest cut that was found for the clean boundary (others may be as weak) by 13 Å of vacuum, with a dipole correction, and relaxed. The change in the work of separation is the guest's energy on the faces less that in its lowest form at the boundary (Rice and Wang's measure), so a positive one strengthens it and a negative one embrittles it. This is ideal brittle parting, with no plasticity, and it matters only as far as the guest gathers there. r²SCAN relaxed 3 of the potential's forms on the faces.", "lab_check": "This sort passed its lab check, of the sign of a guest's effect on cohesion in metals. Most of those measurements are loose, and the size of the change is unchecked.", "with_the_guest_in_its_lowest_form_on_or_just_under_either_face": {"form": "in place of Al, in the outermost plane of a face", "r²SCAN": {"site_without_the_guest": {"neighbours": "7 Al at a mean 2.80 Å"}, "guest_to_neighbours_A": {"Al": [2.78, 2.79, 2.79, 2.84, 2.84, 2.85, 2.85]}, "largest_move_of_the_host_A": 0.14, "guest_Bader_charge_e": -0.55, "change_in_work_function_eV": 0.02, "segregation_energy_eV": -0.45}, "change_in_work_of_separation_eV_per_guest": {"r²SCAN": -0.27, "PBEsol": -0.26, "RPBE": -0.33}, "at_this_coverage": {"r²SCAN": {"J_m2": -0.06, "percent_of_the_clean_work": -3.4}}, "agreement": "The methods agree on the sign. In r²SCAN, PBEsol and RPBE it lowers the work of separation of the boundary. They span 0.07 eV, or 21% of the largest."}, "with_the_guest_left_where_that_cut_finds_it": "the same form"}, "structure": {"about": "The lowest form at the boundary, relaxed in r²SCAN, in Å, from the guest outwards. The boundary is normal to z.", "cell": [[5.649, 6.919, 0.0], [-5.649, 6.919, 0.0], [0.0, 0.0, 26.775]], "atoms": "Ga 0.00 0.00 0.00; Al 1.40 -0.78 2.17; Al -1.40 -0.78 2.17; Al 0.01 -2.30 -1.55; Al -1.41 0.00 -2.40; Al 1.43 0.00 -2.41; Al -1.41 2.33 -0.65; Al 1.42 2.33 -0.65; Al -2.84 0.00 0.01; Al 2.84 0.00 0.01; Al 0.00 1.56 2.80; Al 0.00 -3.05 1.21; Al 0.01 2.30 -3.16; Al -2.81 -2.30 -1.56; Al 2.84 -2.30 -1.56; Al 0.00 3.92 1.18; Al -2.82 1.55 2.75; Al 2.82 1.55 2.75; Al -2.82 -2.98 1.17; Al 2.82 -2.98 1.17; Al 0.00 -0.78 4.56; Al -1.39 -2.31 -3.99; Al -2.81 2.30 -3.17; Al 1.43 -2.31 -3.99; Al 0.02 0.00 -4.83; Al 4.23 -0.78 2.19; Al -4.24 -0.78 2.19; Al 2.84 2.30 -3.17; Al -1.41 -4.59 -0.66; Al 1.42 -4.59 -0.66; Al -4.23 0.00 -2.40; Al 0.01 4.61 -1.56; Al 4.25 0.00 -2.40; Al -1.41 -3.10 3.67; Al 1.42 -3.10 3.67; Al -2.82 -0.78 4.56; Al 2.82 -0.78 4.56; Al -1.41 3.82 3.67; Al 1.42 3.82 3.67; Al -2.81 -0.01 -4.83; Al 0.01 -4.62 -3.17; Al 2.84 -0.01 -4.83; Al -5.65 0.00 0.02; Al -1.41 1.54 5.29; Al 1.42 1.54 5.29; Al 0.00 -5.38 2.78; Al -1.39 2.30 -5.63; Al 1.44 2.30 -5.63; Al -1.40 4.61 -3.99; Al 1.43 4.61 -3.99; Al 0.03 -2.31 -6.42; Al 0.01 -3.09 6.12; Al -4.23 1.53 5.28; Al 4.24 1.53 5.28; Al -1.39 -0.77 6.97; Al 1.43 -0.77 6.97; Al 0.01 3.83 6.12; Al -2.80 -2.31 -6.42; Al 2.85 -2.31 -6.42; Al -1.38 0.01 -7.27; Al -2.81 -3.09 6.12; Al -1.39 -4.62 -5.63; Al 1.44 0.01 -7.27; Al -5.63 0.00 -4.83; Al 2.84 -3.09 6.12; Al 1.44 -4.62 -5.63; Al 0.00 6.13 4.56; Al 0.03 4.61 -6.42; Al 0.02 1.54 7.77; Al -4.22 -0.76 6.97; Al 4.25 -0.76 6.97; Al -4.20 0.01 -7.27; Al -2.80 1.54 7.77; Al 2.85 1.54 7.77; Al 4.27 0.01 -7.27; Al 0.04 2.30 -8.12; Al -2.79 2.30 -8.12; Al 2.86 2.30 -8.12; Al -1.39 -3.07 8.57; Al 1.44 -3.07 8.57; Al -1.37 -2.31 -8.83; Al 1.45 -2.31 -8.82; Al 0.04 -4.62 -8.12; Al 0.03 -0.76 9.41; Al 0.02 -5.38 7.77; Al -1.39 3.85 8.57; Al 1.44 3.85 8.57; Al 0.04 0.01 -9.73; Al -2.79 -0.76 9.41; Al 2.86 -0.76 9.41; Al -1.37 4.61 -8.82; Al 1.45 4.61 -8.82; Al -2.78 0.01 -9.73; Al 2.86 0.01 -9.73; Al -1.38 1.55 10.25; Al 1.45 1.55 10.25; Al -1.37 2.27 -10.66; Al 1.45 2.27 -10.66; Al -4.20 1.55 10.24; Al 4.27 1.55 10.24; Al -5.61 0.01 -9.73; Al 0.03 6.16 9.41; Al 0.04 -3.07 11.00; Al 0.04 -2.32 -11.19; Al 0.04 3.85 11.00; Al -1.37 -4.65 -10.66; Al 1.45 -4.65 -10.66; Al -2.79 -3.07 11.00; Al -2.78 -2.32 -11.19; Al 2.86 -3.07 11.00; Al 2.87 -2.32 -11.19; Al -1.37 -0.75 11.83; Al 1.46 -0.75 11.83; Al 0.04 4.60 -11.19; Al -1.37 -0.12 -12.22; Al 1.46 -0.12 -12.22; Al -4.19 -0.75 11.83; Al 4.28 -0.75 11.83; Al 0.04 1.53 12.77; Al -4.19 -0.12 -12.22; Al 4.28 -0.12 -12.22; Al -2.78 1.53 12.77; Al 2.87 1.53 12.77; Al -1.37 -3.05 -13.37; Al 1.46 -3.05 -13.37; Al 0.04 -5.38 12.77; Al -1.37 3.87 -13.37; Al 1.46 3.87 -13.37"}, "run_times": ["relaxations with the learned potential PET-MAD, which propose the guest's sites, 3 runs (128 to 256 atoms): 114 to 264 s each on 16 vCPUs (AMD EPYC).", "r²SCAN relaxation, 17 runs (128 to 257 atoms): 29 to 102 s each on 8 vCPUs (AMD EPYC, Intel Xeon).", "r²SCAN single point, with a search for lower electronic states, in the DFT code (256 atoms): 18 s on one H200.", "r²SCAN single point, with a search for lower electronic states, in the DFT code (256 atoms): 93 s on 32 vCPUs (AMD EPYC).", "PBEsol stresses of the perfect crystal, for its lattice, in the DFT code (1 atoms): 4 s on 16 vCPUs (AMD EPYC).", "PBEsol single point, with a search for lower electronic states, in the DFT code (256 atoms): 57 s on 32 vCPUs (AMD EPYC).", "PBEsol single point, with a search for lower electronic states, in the DFT code (256 atoms): 17 s on one H200.", "RPBE stresses of the perfect crystal, for its lattice, in the DFT code (1 atoms): 4 s on 16 vCPUs (AMD EPYC).", "RPBE single point, with a search for lower electronic states, in the DFT code (256 atoms): 54 s on 32 vCPUs (AMD EPYC).", "RPBE single point, with a search for lower electronic states, in the DFT code (256 atoms): 19 s on one H200.", "r²SCAN single point, with a search for lower electronic states, in the DFT code (128 atoms): 221 s on 8 vCPUs (AMD EPYC).", "r²SCAN single point, with a search for lower electronic states, in the DFT code, 9 runs (128 to 129 atoms): 119 to 360 s each on 16 vCPUs (AMD EPYC, AMD EPYC 9755, Intel Xeon).", "PBEsol single point, with a search for lower electronic states, in the DFT code (128 atoms): 110 s on 16 vCPUs (Intel Xeon).", "PBEsol single point, with a search for lower electronic states, in the DFT code, 2 runs (128 atoms): 104 to 137 s each on 8 vCPUs (AMD EPYC).", "RPBE single point, with a search for lower electronic states, in the DFT code (128 atoms): 166 s on 16 vCPUs (Intel Xeon).", "RPBE single point, with a search for lower electronic states, in the DFT code, 2 runs (128 atoms): 122 to 168 s each on 8 vCPUs (AMD EPYC).", "r²SCAN single point, with a search for lower electronic states, in the DFT code, in which at least one calculation stopped for want of memory (128 atoms): 197 s on 8 vCPUs (AMD EPYC).", "PBEsol single point, with a search for lower electronic states, in the DFT code (128 atoms): 16 s on one H100.", "RPBE single point, with a search for lower electronic states, in the DFT code (128 atoms): 15 s on one H100."]}